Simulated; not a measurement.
{"series": "The 180° wall on (100), with the tetragonal pattern kept and the polar layers in register, moving so that each oxygen stays within its own tetrahedron of cations, with N in place of O, with a charge of −1, at (0.25, 0.25, 0.25) of the non-polar parent's cell, in a supercell of 192 sites", "what_changes": "the crystal", "about": "These values are gathered from the members' own records, and the series may have further members that aren't given here. A pair of members is compared in the methods that have both. The methods disagree on it if two put it in opposite orders, each by more than any stated margin, and it's otherwise too close to tell if one is within that margin. Signs are counted likewise. A percentage is null where the mean size is within the margin. Agreement between methods doesn't show that they're right.", "quantities": [{"quantity": "the defect's binding energy to the wall, in eV", "methods_and_checks": ["Plane-wave PAW DFT at 0 K in the DFT code. The structures are r²SCAN+rVV10's, and the other methods are single points on those, scaled to their own lattices. No measured binding energy was found. In cells of 1.5 to 2.25 times the area, those of 54 cases in wurtzites changed on average by 7% of their mean size (one more took another form), three in PbTiO₃ by 27% and nine in HfO₂ by 23%."], "members": [{"member": "HfO₂", "note": "A free wall's step shifts one domain by 0.7 Å against the other. The fixed cell hinders that, which favours places midway through a step. The clean barrier in this cell is 12% below that of the same wall in its narrowest cell, for equal areas.", "r²SCAN+rVV10": 0.103, "r²SCAN": 0.093, "PBEsol": 0.089, "LDA": 0.099, "HSE06": 0.085}, {"member": "Hf₀.₅Zr₀.₅O₂ (ordered, in planes that alternate along c)", "note": "A free wall's step shifts one domain by 0.6 Å against the other. The fixed cell hinders that, which favours places midway through a step. The clean barrier in this cell is 11% below that of the same wall in its narrowest cell, for equal areas.", "r²SCAN+rVV10": -0.018, "r²SCAN": -0.026, "PBEsol": -0.018, "LDA": -0.011, "HSE06": -0.018}], "agreement": {"margin": 0.02, "all methods": {"on_each_member's_sign": {"agree": 1, "disagree": 0, "too_close_to_tell": 1}, "on_each_pair's_order": {"agree": 1, "disagree": 0}}, "r²SCAN against r²SCAN+rVV10": {"on_each_member's_sign": {"agree": 1, "disagree": 0, "too_close_to_tell": 1}, "on_each_pair's_order": {"agree": 1, "disagree": 0}, "mean_difference": -0.009, "mean_absolute_difference_as_percent_of_the_mean_size": 14.9, "mean_absolute_difference_in_changes_between_members_as_percent_of_their_mean_size": 1.7}, "PBEsol against r²SCAN+rVV10": {"on_each_member's_sign": {"agree": 1, "disagree": 0, "too_close_to_tell": 1}, "on_each_pair's_order": {"agree": 1, "disagree": 0}, "mean_difference": -0.007, "mean_absolute_difference_as_percent_of_the_mean_size": 11.6, "mean_absolute_difference_in_changes_between_members_as_percent_of_their_mean_size": 11.6}, "LDA against r²SCAN+rVV10": {"on_each_member's_sign": {"agree": 1, "disagree": 0, "too_close_to_tell": 1}, "on_each_pair's_order": {"agree": 1, "disagree": 0}, "mean_difference": 0.0015, "mean_absolute_difference_as_percent_of_the_mean_size": 9.1, "mean_absolute_difference_in_changes_between_members_as_percent_of_their_mean_size": 9.1}, "HSE06 against r²SCAN+rVV10": {"on_each_member's_sign": {"agree": 1, "disagree": 0, "too_close_to_tell": 1}, "on_each_pair's_order": {"agree": 1, "disagree": 0}, "mean_difference": -0.009, "mean_absolute_difference_as_percent_of_the_mean_size": 14.9, "mean_absolute_difference_in_changes_between_members_as_percent_of_their_mean_size": 14.9}}}, {"quantity": "the barrier of the step through the defect, as the mean of its two directions, less the clean wall's, in eV", "methods_and_checks": ["Plane-wave PAW DFT at 0 K in the DFT code. The structures are r²SCAN+rVV10's, and the other methods are single points on those, scaled to their own lattices. These barriers are for a periodic cell, and none has been checked against a measurement. In AlN eight defects' effects on one changed by 100% of their mean size, on average, in a cell of twice the area."], "members": [{"member": "HfO₂", "note": "A free wall's step shifts one domain by 0.7 Å against the other. The fixed cell hinders that, which favours places midway through a step. The clean barrier in this cell is 12% below that of the same wall in its narrowest cell, for equal areas.", "r²SCAN+rVV10": 0.047, "r²SCAN": 0.04, "PBEsol": 0.048, "LDA": 0.057, "HSE06": 0.038}, {"member": "Hf₀.₅Zr₀.₅O₂ (ordered, in planes that alternate along c)", "note": "A free wall's step shifts one domain by 0.6 Å against the other. The fixed cell hinders that, which favours places midway through a step. The clean barrier in this cell is 11% below that of the same wall in its narrowest cell, for equal areas.", "r²SCAN+rVV10": 0.049, "r²SCAN": 0.04, "PBEsol": 0.049, "LDA": 0.059, "HSE06": 0.037}], "agreement": {"margin": 0.02, "all methods": {"on_each_member's_sign": {"agree": 2, "disagree": 0}, "on_each_pair's_order": {"agree": 0, "disagree": 0, "too_close_to_tell": 1}}, "r²SCAN against r²SCAN+rVV10": {"on_each_member's_sign": {"agree": 2, "disagree": 0}, "on_each_pair's_order": {"agree": 0, "disagree": 0, "too_close_to_tell": 1}, "mean_difference": -0.008, "mean_absolute_difference_as_percent_of_the_mean_size": 16.7, "mean_absolute_difference_in_changes_between_members_as_percent_of_their_mean_size": null}, "PBEsol against r²SCAN+rVV10": {"on_each_member's_sign": {"agree": 2, "disagree": 0}, "on_each_pair's_order": {"agree": 0, "disagree": 0, "too_close_to_tell": 1}, "mean_difference": 0.0005, "mean_absolute_difference_as_percent_of_the_mean_size": 1.0, "mean_absolute_difference_in_changes_between_members_as_percent_of_their_mean_size": null}, "LDA against r²SCAN+rVV10": {"on_each_member's_sign": {"agree": 2, "disagree": 0}, "on_each_pair's_order": {"agree": 0, "disagree": 0, "too_close_to_tell": 1}, "mean_difference": 0.01, "mean_absolute_difference_as_percent_of_the_mean_size": 20.8, "mean_absolute_difference_in_changes_between_members_as_percent_of_their_mean_size": null}, "HSE06 against r²SCAN+rVV10": {"on_each_member's_sign": {"agree": 2, "disagree": 0}, "on_each_pair's_order": {"agree": 0, "disagree": 0, "too_close_to_tell": 1}, "mean_difference": -0.0105, "mean_absolute_difference_as_percent_of_the_mean_size": 21.9, "mean_absolute_difference_in_changes_between_members_as_percent_of_their_mean_size": null}}}, {"quantity": "the highest climb to pass the defect, in the harder direction, less the clean wall's barrier, in eV", "methods_and_checks": ["Plane-wave PAW DFT at 0 K in the DFT code. The structures are r²SCAN+rVV10's, and the other methods are single points on those, scaled to their own lattices. These barriers are for a periodic cell, and none has been checked against a measurement. In AlN eight defects' effects on one changed by 100% of their mean size, on average, in a cell of twice the area."], "members": [{"member": "HfO₂", "note": "A free wall's step shifts one domain by 0.7 Å against the other. The fixed cell hinders that, which favours places midway through a step. The clean barrier in this cell is 12% below that of the same wall in its narrowest cell, for equal areas.", "r²SCAN+rVV10": 0.146, "r²SCAN": 0.138, "PBEsol": 0.131, "LDA": 0.138, "HSE06": 0.127}, {"member": "Hf₀.₅Zr₀.₅O₂ (ordered, in planes that alternate along c)", "note": "A free wall's step shifts one domain by 0.6 Å against the other. The fixed cell hinders that, which favours places midway through a step. The clean barrier in this cell is 11% below that of the same wall in its narrowest cell, for equal areas.", "r²SCAN+rVV10": 0.136, "r²SCAN": 0.133, "PBEsol": 0.12, "LDA": 0.123, "HSE06": 0.117}], "agreement": {"margin": 0.02, "all methods": {"on_each_member's_sign": {"agree": 2, "disagree": 0}, "on_each_pair's_order": {"agree": 0, "disagree": 0, "too_close_to_tell": 1}}, "r²SCAN against r²SCAN+rVV10": {"on_each_member's_sign": {"agree": 2, "disagree": 0}, "on_each_pair's_order": {"agree": 0, "disagree": 0, "too_close_to_tell": 1}, "mean_difference": -0.0055, "mean_absolute_difference_as_percent_of_the_mean_size": 3.9, "mean_absolute_difference_in_changes_between_members_as_percent_of_their_mean_size": null}, "PBEsol against r²SCAN+rVV10": {"on_each_member's_sign": {"agree": 2, "disagree": 0}, "on_each_pair's_order": {"agree": 0, "disagree": 0, "too_close_to_tell": 1}, "mean_difference": -0.0155, "mean_absolute_difference_as_percent_of_the_mean_size": 11.0, "mean_absolute_difference_in_changes_between_members_as_percent_of_their_mean_size": null}, "LDA against r²SCAN+rVV10": {"on_each_member's_sign": {"agree": 2, "disagree": 0}, "on_each_pair's_order": {"agree": 0, "disagree": 0, "too_close_to_tell": 1}, "mean_difference": -0.0105, "mean_absolute_difference_as_percent_of_the_mean_size": 7.4, "mean_absolute_difference_in_changes_between_members_as_percent_of_their_mean_size": null}, "HSE06 against r²SCAN+rVV10": {"on_each_member's_sign": {"agree": 2, "disagree": 0}, "on_each_pair's_order": {"agree": 0, "disagree": 0, "too_close_to_tell": 1}, "mean_difference": -0.019, "mean_absolute_difference_as_percent_of_the_mean_size": 13.5, "mean_absolute_difference_in_changes_between_members_as_percent_of_their_mean_size": null}}}]}